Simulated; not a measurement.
{"property": "ideal tensile strength", "host": "VC", "host_structure": "rock-salt", "load": "tension along [1 1 0]", "series": ["Ideal strengths of rock-salt VC", "The ideal strength of rock-salt crystals in tension along [1 1 0]"], "definition": "The crystal is stretched along [1 1 0], which is z, with its atoms and the other five stresses relaxed. The x axis is along [0 0 1]. The ideal strength is the first peak of the true stress against the engineering strain, along a path that keeps the cell's periodicity and the symmetry that the load leaves. It is an upper bound for a crystal with no defects, and real ones usually fail far below it.", "method": "r²SCAN, PBEsol and RPBE each relaxed the crystal and followed its own path, in VASP 6.6.1 (a patched build), in a cell of 2 atoms with 8,000 k-points and Methfessel–Paxton smearing of 0.2 eV. All values are from plane waves to 600 eV and the PAW datasets V_sv_GW and C_GW_new. Stresses were corrected for the basis's Pulay stress. An optimiser of ours relaxed whatever the load's symmetry leaves free, until what was left should change the stress by about 1% or 0.02 GPa, though a point, even the peak, can be some 6% high where the crystal is about to give way. The highest point was then nudged, within that symmetry, and relaxed again more tightly. A fall of under 2% or 0.12 GPa isn't counted as a peak. The peak is the highest calculated point, so its strain can be off by half a step, and its stress can be about 2% low. The runs had no spin, and at the highest stress a start from parallel moments found no lower state. r²SCAN's path was tested near its highest stress, and further back if it was unstable there. The test took the phonons by finite displacements (Phonopy), at the 16 wavevectors of a supercell of 32 atoms with 216 k-points, and long waves in every direction from the elastic constants under that stress. It misses instabilities at other wavevectors, and any that has healed by that strain. Wavevectors are in the conventional cell's reciprocal vectors. A long wave's stiffness isn't given where a phonon at Γ is imaginary. There is no spin–orbit coupling, zero-point motion or temperature.", "known_errors": "On the cases calculated so far, the main method missed its check against published measurements, most of them taken from abstracts or at second hand: the limit in tension should be at least the strength of the best whiskers, nanowires and sheets, and was 2.4 times that at the median of 31 axes. But it was over 10% below in 5, mostly fcc metals along [1 1 0], whose measurements are themselves doubtful. Over all, the order was right in 84% of the pairs whose measurements differ by over 30%. In a sample of cases, a finer k-mesh with less smearing moved most peaks by under 1%, but several metals' by up to 7%. Where a curve pauses, the mesh can also decide whether that pause counts as the first peak, and so change the value severalfold. Single points in a second code, our DFT code, on the same structures gave most peak stresses within 2%, and all over 1 GPa within 6%. A metal's first slope is less certain than its peak. ", "peak_stress_GPa": {"r2SCAN": 66.9, "PBEsol": 70.3, "RPBE": 60.4}, "agreement": "The methods span 9.9 GPa, or 15% of their mean size.", "strain_at_the_peak_percent": {"r2SCAN": 37.5, "PBEsol": 37.5, "RPBE": 37.5}, "how_the_path_ends": {"r2SCAN, PBEsol and RPBE": "The stress passes through a smooth peak."}, "earlier_instability": "In r²SCAN the path becomes unstable at about 9.4% strain and 38.7 GPa, which is 58% of its highest stress, by a soft phonon at q = (0.5, -0.5, 0). Beyond that the crystal would leave this path. It may fail there, or turn into a less symmetric form that carries more, which wasn't followed.", "peak_stress_over_modulus_under_this_load_r2SCAN": 0.126, "unstrained_crystal": {"space_group": "Fm-3m (225)", "conventional_cell_to_which_the_indices_refer": {"r2SCAN": {"a_ang": 4.145}, "PBEsol": {"a_ang": 4.118}, "RPBE": {"a_ang": 4.179}}, "modulus_under_this_load_from_the_elastic_constants_r2SCAN_GPa": 532, "the_same_from_a_parabola_through_the_path's_first_three_points_r2SCAN_GPa": 529, "structure_r2SCAN": {"cell_ang": [[2.072, -1.465, 1.465], [2.072, 1.465, 1.465], [0.0, 0.0, 2.931]], "atoms_ang": ["V 0.000 0.000 0.000", "C 2.072 0.000 2.931"]}}, "path_r2SCAN": {"columns": ["strain_percent", "stress_GPa", "energy_meV_per_atom", "volume_change_percent", "strain_along_x_percent", "strain_along_y_percent", "the_V–C_bond_that_stretches_most_ang"], "rows": ["0.0 | 0.01 | 0.0 | 0.0 | 0.0 | 0.0 | 2.072", "1.0 | 5.2 | 1.4 | 0.6 | -0.2 | -0.3 | 2.08", "2.5 | 12.6 | 8.8 | 1.4 | -0.4 | -0.7 | 2.092", "5.0 | 23.6 | 33.8 | 2.8 | -0.9 | -1.2 | 2.113", "7.5 | 32.9 | 72.2 | 4.2 | -1.3 | -1.7 | 2.134", "10.0 | 40.4 | 121.4 | 5.6 | -1.8 | -2.2 | 2.157", "12.5 | 46.1 | 179.0 | 6.9 | -2.2 | -2.8 | 2.179", "15.0 | 49.6 | 241.8 | 8.1 | -2.7 | -3.5 | 2.2", "17.5 | 51.6 | 307.1 | 8.8 | -3.1 | -4.5 | 2.219", "20.0 | 53.8 | 374.5 | 9.6 | -3.4 | -5.5 | 2.239", "22.5 | 56.6 | 444.3 | 10.8 | -3.6 | -6.1 | 2.261", "25.0 | 59.4 | 516.9 | 12.2 | -4.0 | -6.5 | 2.288", "27.5 | 61.8 | 592.2 | 13.6 | -4.2 | -7.0 | 2.313", "30.0 | 63.9 | 669.6 | 15.0 | -4.5 | -7.3 | 2.339", "32.5 | 65.5 | 748.9 | 16.6 | -4.8 | -7.6 | 2.367", "35.0 | 66.6 | 829.4 | 18.2 | -5.0 | -7.9 | 2.395", "37.5 | 66.9 | 910.3 | 19.6 | -5.1 | -8.3 | 2.422", "40.0 | 66.6 | 990.6 | 21.1 | -5.3 | -8.7 | 2.449", "42.5 | 66.1 | 1069.9 | 22.2 | -5.3 | -9.5 | 2.474", "45.0 | 65.6 | 1148.1 | 23.6 | -5.3 | -10.0 | 2.501", "47.5 | 64.9 | 1225.2 | 25.2 | -5.4 | -10.3 | 2.53"]}, "tests_of_stability_r2SCAN": {"columns": ["strain_percent", "lowest_phonon", "stiffness_of_the_softest_long_wave_GPa"], "rows": ["7.5 | 2.33 THz at q = (0.5, -0.5, 0) | 152.7", "10.0 | 1.26i THz at q = (0.5, -0.5, 0) | 118.8", "12.5 | 3.24i THz at q = (0.5, -0.5, 0) | 87.9", "20.0 | 4.44i THz at q = (0.5, 0.5, 0) | 42.4", "32.5 | 11.55i THz at q = (1, 0, 0) | –"]}, "path_PBEsol_strain_percent_and_stress_GPa": "0.0 0.02; 1.0 5.11; 2.5 12.4; 5.0 23.3; 7.5 32.4; 10.0 39.9; 12.5 45.5; 15.0 48.7; 17.5 51.3; 20.0 54.1; 22.5 57.6; 25.0 60.8; 27.5 63.7; 30.0 66.3; 32.5 68.2; 35.0 69.7; 37.5 70.3; 40.0 70.3; 42.5 69.9; 45.0 69.2; 47.5 68.2", "path_RPBE_strain_percent_and_stress_GPa": "0.0 0.02; 1.0 4.67; 2.5 11.3; 5.0 21.0; 7.5 29.2; 10.0 35.9; 12.5 40.9; 15.0 44.0; 17.5 46.0; 20.0 48.4; 22.5 51.0; 25.0 53.5; 27.5 55.8; 30.0 57.6; 32.5 59.0; 35.0 60.0; 37.5 60.4; 40.0 60.3; 42.5 59.7; 45.0 59.0", "at_the_highest_stress_r2SCAN": {"space_group": "Immm (71)", "stresses_xx_yy_zz_yz_xz_xy_GPa_tension_positive": [0.01, -0.03, 66.9, 0.0, 0.0, 0.0], "bonds_in_the_cell_with_their_lengths_unstrained_and_here_ang": ["4 V–C: 2.07 to 2.42", "2 V–C: 2.07 to 1.97"], "structure": {"cell_ang": [[1.966, -1.344, 2.015], [1.966, 1.344, 2.015], [0.0, 0.0, 4.03]], "atoms_ang": ["V 0.000 0.000 0.000", "C 1.966 0.000 4.030"]}}, "run_times": ["r²SCAN relaxation of the crystal, in VASP (2 atoms): 183 s on 16 vCPUs (AMD EPYC).", "r²SCAN relaxations along the path, in VASP, 2 runs (2 atoms): 228 to 1,262 s each on 16 vCPUs (AMD EPYC, Intel Xeon).", "r²SCAN single point at the peak, and a trial of moments, in VASP (2 atoms): 921 s on 16 vCPUs (AMD EPYC).", "r²SCAN phonons and stiffness of the unstrained crystal, in VASP (32 atoms): 2,044 s on 32 vCPUs (Intel Xeon).", "r²SCAN phonons and stiffness of the strained crystal, in VASP, 5 runs (32 atoms): 4,052 to 5,278 s each on 32 vCPUs (AMD EPYC, Intel Xeon).", "PBEsol relaxation of the crystal, in VASP (2 atoms): 30 s on 16 vCPUs (Intel Xeon).", "PBEsol relaxations along the path, in VASP (2 atoms): 797 s on 16 vCPUs (AMD EPYC).", "RPBE relaxation of the crystal, in VASP (2 atoms): 38 s on 16 vCPUs (AMD EPYC).", "RPBE relaxations along the path, in VASP (2 atoms): 766 s on 16 vCPUs (AMD EPYC)."]}